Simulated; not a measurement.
{"film": "amorphous InGaZnO₄", "defect": "one added O", "series": "Added O atoms in amorphous InGaZnO₄, from site to site", "method": "Plane-wave PAW DFT in our DFT code, at the one k-point (¼, ¼, ¼) and at the film's own fixed lattice. r²SCAN found the structures, with the middle of a smooth cutoff at 330 eV in the searches and then at 540 eV. HSE06, DD-PBE0 and HISS are single points at those structures, at 510 eV. DD-PBE0 has 1/ε∞ = 0.276 of exact exchange, by the film's calculated ε∞, and HISS is a double range-separated hybrid. An even number of electrons was relaxed without spin, and then tested for a lower magnetic state in r²SCAN, but in the hybrids only at a peroxide's saddles with a narrow gap. \"HSE06, relaxed\" is no single point, but has each structure converged again in HSE06. At each charge DFT relaxed starting structures about the site. Where a first round of those gave a form of the wanted sort, with an even number of electrons, a learned potential proposed more. The lowest form of that sort was taken, which needn't be the lowest in the cell. Where hops were searched, it then settled, step by step, into any lower minimum that it reaches with its charge kept, either over less than 0.2 eV or, if that minimum is no hop away, by a way no higher than its lowest hop. The film wasn't annealed about it. At −2 the added O is an oxide ion like the rest, and is taken to be the one that is left over when all O are matched to the perfect film's sites by the least movement. At 0 two O are bonded, as a peroxide. The first starts lay within about 3.5 Å of the chosen O, and were followed wherever they relaxed to. The charge −1, which has one hole within 4.2 Å of the added O, was searched from their forms. A single hole counts as trapped if two atoms have at least 0.45 of its spin in r²SCAN, by Hirshfeld's moments. r²SCAN tends to spread a hole, and to distort the film too little about it. It may find none where a hybrid would, and the hybrids' single points may bind one too weakly. That, or a missed form, would make the correlation energy U too low. So a hole was also relaxed in HSE06 directly, with the metals pushed back from one O near the defect, and the spin set there. It began from r²SCAN's lowest minimum, or from the form with no hole, and r²SCAN's starts may include its result. In \"HSE06, relaxed\", levels and comparisons between sites take the lower of the two forms, unless that hole went over 4.2 Å away. Where it's over 0.1 eV the lower, those comparisons leave out the other methods' values that involve this charge, as a film's means always do. They leave out those values in every method where HSE06's hole didn't stay at the defect, and r²SCAN's lies over 0.2 eV above one that spread or went elsewhere. A hop moves the defect by over 1.5 Å, or changes which anions are bonded to each other. It keeps its charge all the way, and in r²SCAN has a barrier back of at least 0.15 eV. Ways on which the charge leaves for a band weren't aimed at, and don't count. An oxide ion often moves by pushing on the next, so any O within 3 Å of it may make that move. But where the spare's own place moves no more than 1.5 Å, it's called a rearrangement, and isn't ranked among the ion's hops. A peroxide's paths were searched without spin, so a lower one on which its two holes part would be missed. A hop's barrier is r²SCAN's highest saddle over the start, with no zero-point energy or correction for images. Where it has several, those within 0.1 eV of that one were tested too, and some lower ones, as where its prefactor is large. So was every saddle at which a peroxide's bond is over 1.6 Å long, or shared with a third O, as the hybrids raise those. Its rate adds the waiting time over any of them that lengthens the wait by a quarter or more in some method. An untested one may still be the slowest. A rate is along that one way, and counts no time in any minimum but the start. A hop's end may fall further. A single hop may be undone, so these aren't the activation energies of diffusion. Climbing-image nudged elastic bands (NEBs) ran towards the likeliest neighbouring minima. A saddle was sought at each hump, and any that converged was relaxed down both sides, until saddles, or NEBs with no hump, joined the two ends, or a few rounds had run. The lowest hops found are given, with each sort of end in turn. Rates are from harmonic transition-state theory with quantum modes and no thermal expansion, times Skodje and Truhlar's tunnelling factor for a parabolic barrier. A prefactor is one saddle's rate divided by exp(−barrier/kT), so it includes the zero-point energy, which the barrier leaves out. Every method's rate has r²SCAN's prefactor, in which any other mode within 15 cm⁻¹ of zero counts as 15. The modes are the whole cell's, at the lower cutoff. Structures and charges are r²SCAN's. A way that was still unjoined after a few rounds of NEBs was dropped, unless those put it under every joined hop, in which case more were run. In, Ga and Zn count as bonded to O, F or N within 2.65, 2.35 and 2.5 Å, and to Cl within 0.35 more. Two anions are bonded within 2.1 Å, or 2.3 with Cl. A metal's count of O leaves out an added O₂. Its bond to O is broken or made if it passes that length by 0.15 Å on both sides.", "film's_making": "The film is modelled by 8 cubic, periodic and stoichiometric cells of 168 atoms, with no surface and no hydrogen of their own. A learned potential cooled each from a melt, at 10 K/ps from 1,900 to 700 K, at no pressure. r²SCAN relaxed the cells to zero pressure, though a cube keeps a shear stress of about 1 GPa, and aged them: it put a vacancy (neutral, and +2) or a proton at each O, or a hydride beside each metal atom, relaxed, undid that and relaxed again, and kept any form that was over 0.04 eV lower with no O–O or metal–metal bond. A wider search can still find lower ones. A sputtered or ALD film isn't made so, and its structure may differ.", "known_errors": "At 14 sites of seven such defects in two compositions, r²SCAN's search was repeated with about twice the starts and paths. Two, of F and Cl in an O's place, found lower starts and hadn't ended. Of the others' 14 lowest barriers, eight stayed within 0.05 eV, and six fell, by 3 to 23%, so a lower hop is often missed. Converged again in cells four times as large, in r²SCAN at the lower cutoff, 13 barriers moved by 0.06 eV (root mean square; 4% of their mean), and one of them by about 20%. Another, which moves 26 atoms, didn't converge there. At the same structures, 94 r²SCAN barriers, none of them O₂'s, differed in VASP by 0.05 eV (root mean square; 4% of their mean), and the oxide ion's by 9%. Against the RPA at the same structures, 131 barriers of F, Cl, N₂ and the oxide ion differed by 8% in r²SCAN, 4% in HSE06, 5% in DD-PBE0 and 14% in HISS (root mean squares, over their mean of 1.3 eV). But 31 of a peroxide were on average 5% under the RPA's in r²SCAN, and 28% over it in HSE06, 33% in DD-PBE0 and 55% in HISS. These defects' prefactors weren't tested, and nor was the harmonic approximation.", "lab_check": "We know of no measured barrier or rate that is surely this defect's, so these values are unchecked.", "cell": {"atoms": "In24 Ga24 Zn24 O96", "side_Å": 12.92, "film's_density_g/cm³": 5.84}, "site": "cell 3, site 72, an O that was chosen at random, apart from its cell's others, though its defect then led to a lower form of the cell", "charges": [{"charge": "−2", "start": {"it_is": "an oxide ion", "its_anions": [{"atom": "O", "its_metals_(and_how_many_O_each_has)": "Ga at 1.96 Å (5 O), Ga at 2.08 Å (5 O), In at 2.14 Å (6 O), In at 2.48 Å (6 O)", "Bader_charge_e": -1.34}]}, "other_charges'_lowest_forms,_with_electrons_at_the_conduction_edge": {"0": {"away_Å": 4.5, "over_this_start,_with_that_move_but_no_barrier_eV": {"r²SCAN": 2.4, "HSE06": 2.7, "DD-PBE0": 3.51, "HISS": 3.5, "HSE06, relaxed": 2.74}}, "−1": {"away_Å": 0.3, "over_this_start,_with_that_move_but_no_barrier_eV": {"HSE06, relaxed": 1.95}}}, "search": "22 relaxations at neighbouring places, 13 NEBs and 14 saddles, some of which may be the same", "hops": [{"hop": "the spare oxide ion moves on", "the_spare's_place_moves,_whichever_O_takes_it,_by_Å": 3.71, "saddles_on_the_way": 1, "film's_change": {"furthest_move": "O by 1.73 Å", "move_over_0.5_Å": "4 O and 1 Ga", "bonds_broken": "1 In–O, 3 Ga–O and 3 Zn–O", "bonds_made": "2 In–O and 2 Ga–O"}, "saddle": {"its_unstable_mode_moves_most": "O", "moving_O's_metals": "In at 2.01 Å (6 O), In at 2.06 Å (6 O)", "atoms_within_3.5_Å_of_the_moving_O_xyz": "O 0.00 0.00 0.00; In 0.43 0.57 1.87; In -0.98 -1.59 -0.87; Ga 2.23 -1.03 -0.49; In -2.00 1.80 0.24; O 1.03 -2.36 -0.94; O -2.65 -0.10 -0.93; O 1.11 2.51 0.64; O 2.65 0.07 0.96; O -1.62 1.12 2.26; O -0.67 -0.85 -2.97; O -1.38 2.36 -1.71; O 2.62 -0.11 -1.98; O 0.29 -1.23 3.06; Ga 2.77 1.90 0.38; O -1.70 -2.95 0.61", "imaginary_wavenumber_cm⁻¹": 148}, "end": {"it_is": "an oxide ion", "its_anions": [{"atom": "O", "its_metals_(and_how_many_O_each_has)": "In at 2.01 Å (6 O), In at 2.09 Å (6 O), In at 2.16 Å (6 O)", "Bader_charge_e": -1.26}]}, "end_over_the_start_eV": {"r²SCAN": 0.65, "HSE06": 0.63, "DD-PBE0": 0.61, "HISS": 0.48, "HSE06, relaxed": 0.63}, "barrier_eV": {"r²SCAN": 0.9, "HSE06": 0.91, "DD-PBE0": 0.9, "HISS": 0.84, "HSE06, relaxed": 0.9}, "barrier's_range_across_methods": {"eV": 0.06, "percent_of_their_mean": 7}, "repeats": [{"method": "Exact exchange with RPA correlation in our DFT code, on r²SCAN's orbitals, with a screening cutoff of 200 eV and at the same k-point and structures. The program warns of so coarse a mesh, but in one InGaZnO₄ cell a 2×2×2 one moved a level and two barriers of vacancies or H by under 0.01 eV (about 1% of a barrier).", "barrier_eV": 0.95}], "zero-point_change_eV": 0.03, "rates": {"100 °C": {"prefactor_THz": 6.8, "log10_of_the_rate_per_second": {"r²SCAN": 0.7, "HSE06": 0.6, "DD-PBE0": 0.7, "HISS": 1.5, "HSE06, relaxed": 0.7}, "range_in_decades": 0.9}, "250 °C": {"prefactor_THz": 8.5, "log10_of_the_rate_per_second": {"r²SCAN": 4.3, "HSE06": 4.2, "DD-PBE0": 4.3, "HISS": 4.8, "HSE06, relaxed": 4.3}, "range_in_decades": 0.6}, "400 °C": {"prefactor_THz": 9.4, "log10_of_the_rate_per_second": {"r²SCAN": 6.2, "HSE06": 6.2, "DD-PBE0": 6.2, "HISS": 6.7, "HSE06, relaxed": 6.2}, "range_in_decades": 0.5}}}], "barriers_of_the_other_hops_that_were_found,_in_r²SCAN_at_the_lower_cutoff_eV": [2.14, 2.37]}, {"charge": "0", "start": {"it_is": "a peroxide ion", "bonds": ["O–O at 1.519 Å"], "its_anions": [{"atom": "O", "its_metals_(and_how_many_O_each_has)": "Ga at 1.88 Å (5 O), Zn at 2.08 Å (5 O), Zn at 2.25 Å (5 O)", "Bader_charge_e": -0.78}, {"atom": "O", "its_metals_(and_how_many_O_each_has)": "Ga at 2.17 Å (5 O), In at 2.21 Å (6 O)", "Bader_charge_e": -0.67}]}, "other_charges'_lowest_forms,_with_electrons_at_the_conduction_edge": {"−1": {"away_Å": 4.2, "over_this_start,_with_that_move_but_no_barrier_eV": {"HSE06, relaxed": -0.79}}, "−2": {"away_Å": 4.5, "over_this_start,_with_that_move_but_no_barrier_eV": {"r²SCAN": -2.4, "HSE06": -2.7, "DD-PBE0": -3.51, "HISS": -3.5, "HSE06, relaxed": -2.74}}}, "search": "36 relaxations at neighbouring places, 15 NEBs and 19 saddles, some of which may be the same", "hops": [{"hop": "the O–O bond passes to another pair of O", "saddles_on_the_way": 2, "film's_change": {"furthest_move": "O by 1.63 Å", "move_over_0.5_Å": "3 O", "bonds_broken": "1 Ga–O and 2 Zn–O", "bonds_made": "1 Ga–O"}, "saddle": {"its_unstable_mode_moves_most": "O", "bonds": ["O–O at 1.945 Å", "O–O at 1.901 Å"], "its_anions": [{"atom": "O", "its_metals_(and_how_many_O_each_has)": "Ga at 1.81 Å (4 O), Zn at 2.01 Å (5 O), Zn at 2.02 Å (5 O)", "Bader_charge_e": -1.08}, {"atom": "O", "its_metals_(and_how_many_O_each_has)": "Ga at 1.85 Å (4 O), Zn at 2.17 Å (5 O), In at 2.21 Å (6 O)", "Bader_charge_e": -1.04}, {"atom": "O", "its_metals_(and_how_many_O_each_has)": "In at 2.15 Å (6 O), Zn at 2.28 Å (5 O)", "Bader_charge_e": -0.64}], "moving_O's_metals": "In at 2.15 Å (6 O), Zn at 2.28 Å (5 O)", "atoms_within_3.5_Å_of_the_moving_O_xyz": "O 0.00 0.00 0.00; O 1.64 0.80 -0.55; O -1.53 -0.95 0.74; In 0.14 0.37 -2.11; Zn 0.09 -2.14 0.78; Ga 1.43 2.03 0.81; O 1.93 -1.69 1.15; Zn 2.47 -1.19 -0.73; Ga -2.13 0.12 2.06; O 1.36 1.12 2.43; O 1.38 -1.39 -2.38; O -0.69 2.23 -2.25; O 0.25 3.30 0.25; O -0.90 -3.14 -0.69; Ga 2.30 -0.48 2.45; O -1.53 1.73 2.60", "imaginary_wavenumber_cm⁻¹": 290}, "end": {"it_is": "a peroxide ion", "bonds": ["O–O at 1.549 Å"], "its_anions": [{"atom": "O", "its_metals_(and_how_many_O_each_has)": "Ga at 1.88 Å (4 O), Zn at 2.24 Å (5 O), In at 2.41 Å (6 O)", "Bader_charge_e": -0.81}, {"atom": "O", "its_metals_(and_how_many_O_each_has)": "In at 2.09 Å (6 O)", "Bader_charge_e": -0.65}]}, "end_over_the_start_eV": {"r²SCAN": 0.78, "HSE06": 0.82, "DD-PBE0": 0.83, "HISS": 0.92}, "barrier_eV": {"r²SCAN": 1.05, "HSE06": 1.41, "DD-PBE0": 1.48, "HISS": 1.78, "HSE06, relaxed": 1.43}, "barrier's_range_across_methods": {"eV": 0.72, "percent_of_their_mean": 51}, "repeats": [{"method": "Exact exchange with RPA correlation in our DFT code, on r²SCAN's orbitals, with a screening cutoff of 200 eV and at the same k-point and structures. The program warns of so coarse a mesh, but in one InGaZnO₄ cell a 2×2×2 one moved a level and two barriers of vacancies or H by under 0.01 eV (about 1% of a barrier).", "barrier_eV": 1.13}], "zero-point_change_eV": -0.03, "rates": {"100 °C": {"prefactor_THz": 2.0, "log10_of_the_rate_per_second": {"r²SCAN": -1.9, "HSE06": -6.7, "DD-PBE0": -7.7, "HISS": -11.7, "HSE06, relaxed": -7.0}, "range_in_decades": 9.8}, "250 °C": {"prefactor_THz": 1.7, "log10_of_the_rate_per_second": {"r²SCAN": 2.1, "HSE06": -1.4, "DD-PBE0": -2.0, "HISS": -4.9, "HSE06, relaxed": -1.6}, "range_in_decades": 7.0}, "400 °C": {"prefactor_THz": 1.5, "log10_of_the_rate_per_second": {"r²SCAN": 4.3, "HSE06": 1.6, "DD-PBE0": 1.1, "HISS": -1.1, "HSE06, relaxed": 1.5}, "range_in_decades": 5.4}}, "notes": ["At the end, relaxing in HSE06 led to another structure, with a move of 1.6 Å, so that has no value."]}], "barriers_of_the_other_hops_that_were_found,_in_r²SCAN_at_the_lower_cutoff_eV": [1.23, 1.24, 1.33, 1.41, 1.69, 1.73, 1.84], "notes": ["r²SCAN's search also met a minimum 0.10 eV under the start, with the defect 3.1 Å away and 3 of the atoms moved by over 0.5 Å.", "In r²SCAN, HSE06, DD-PBE0, HISS and relaxed HSE06, another charge's lowest form lies under the top of every hop that was found, so it may sooner change its charge in a film that has free electrons. Doing so in place may take more."]}], "note_on_the_runs": "A run of rough relaxations has up to four, with the time of all and the steps of the longest.", "run_times": ["rough r²SCAN relaxations of a search, in our DFT code, 42 runs (169 atoms): 324 to 3,348 s each on 4 vCPUs (AMD EPYC, Intel Xeon).", "rough r²SCAN bands, with their saddles and descents, in our DFT code, 68 runs (169 atoms): 256 to 5,873 s each on 4 vCPUs (AMD EPYC, Intel Xeon).", "r²SCAN saddle search and single point, in our DFT code, 2 runs (169 atoms): 246 to 436 s each on 8 vCPUs (AMD EPYC).", "single points in HSE06, DD-PBE0, HISS, with the search for lower states, in our DFT code, 5 runs (169 atoms): 42 to 65 s each on one H100.", "HSE06 saddle search and single point, in our DFT code, 2 runs (169 atoms): 33 s each on one H100.", "r²SCAN relaxation and single point, in our DFT code, 3 runs (169 atoms): 268 to 313 s each on 8 vCPUs (Intel Xeon).", "HSE06 relaxation and single point, in our DFT code, 3 runs (169 atoms): 25 to 42 s each on one H100.", "the whole cell's rough r²SCAN force constants, by finite differences, in our DFT code, 5 runs (169 atoms): 188 to 223 s each on one H100.", "single point with r²SCAN, then the RPA, in our DFT code, 4 runs (169 atoms): 92 to 96 s each on one H100."]}